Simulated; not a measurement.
{"material": "Im-3m Mo(100) on R-3m RbLaS₂(10-14)", "family": "metals on semiconductors and insulators", "design": {"substrate": "RbLaS2", "film": "Mo", "fit": 1}, "method": "One abrupt interface between two stoichiometric slabs in vacuum, at 0 K, with the film strained to the substrate. Each crystal was relaxed beforehand in r²SCAN+rVV10 in VASP. The learned potential PET-MAD ranked its faces and endings, and with D3 chose the arrangement, and but for a ferromagnet set the film's thinning and inner displacements and each slab's far face, which DFT holds as they are. r²SCAN+rVV10 in our DFT code (PAW, 480 eV, dipole correction) relaxed up to 6 Å on each side of the interface, and the same atoms of each slab alone, for up to three pairs of endings. The values are those of the pair with the highest work of separation less what its two cuts cost in the potential. Band edges are those of the unstrained bulk crystals in HSE06, plus any spin–orbit shift from r²SCAN in VASP, lined up by the atoms' potentials in each slab's middle, and followed to the interface along any field there.", "check_against_measurements": {"summary": "The barriers were compared with published measurements on 249 pairs, whatever face was measured and with a pair's two barriers related by its measured gap, and were 0.45 eV off for electrons and 0.53 for holes (root mean square), with the largest misses on wide gaps. Their differences between two substrates under one metal beat predicting none, though for electrons only narrowly without the gaps of over 5 eV, but those between two metals on one substrate didn't: they were 0.44 eV off against 0.38, though 70% of those measured at 0.2 eV or more had the right sign. The works were compared with those of 62 pairs, mostly from liquid drops on ceramics or glass and then raised by 28% (the median by which the solid metals' calculated surface energies exceed their liquids' measured surface tensions), and were 0.76 J/m² too high on average, most of all on nitrides, SiC and diamond, and their differences were worse than predicting none (1.04 against 0.54 J/m²). The dipole is unchecked. Where two metals' barriers were calculated to differ by 0.65 eV or more, the measured difference was typically a third of that, so a ranking of metals is the calculation's, and may not hold in real contacts. The 25 electron barriers that were calculated at 0.6 eV or less, with 1.5 eV or more for holes, were 0.5 eV too low on average. About a fifth of the library was added after this comparison: most of its magnets, ordered alloys and semimetals, every crystal of over 24 atoms, and those with Pr, Nd or a noble gas. Eleven electron barriers with those metals, seven of them Cr's, were then 0.77 eV off, or 0.43 without Cr on BN, which was 2.2 eV too low. Three more were stopped unfinished.", "properties": {"electron barrier": {"bar": "missed, with an error in a change of substrate of 0.63 eV, against a bar of 0.40 and 1.31 for predicting no change", "least_change_taken_as_resolved": "0.65 eV"}, "hole barrier": {"bar": "missed, with an error in a change of substrate of 0.80 eV, against a bar of 0.40 and 1.71 for predicting no change", "least_change_taken_as_resolved": "0.8 eV"}}, "failed": {"a barrier's change between two metals on one substrate": "an error of 0.44 eV, against a bar of 0.40 and 0.38 for predicting no change", "work of separation": "an error in a change of 1.04 J/m², against a bar of 0.45 and 0.54 for predicting no change"}}, "known_limit": "Against measurements of liquid metals on crystals with a gap, this method's works of separation did worse than predicting no change. They are those of ideal, clean faces, and can be many times the measured ones, above all on diamond, SiC and nitrides. Our DFT code often warns that a k-mesh, which is shifted off Γ, lacks the crystal's symmetry. For 107 bulk crystals with that warning, the HSE06 gaps were within 0.1 eV of VASP's. Its effect on the slabs is untested.", "warnings": ["Nothing tests whether the two crystals would react, or whether this interface could be grown. Other faces, endings or oxygen contents can give very different values."], "substrate": {"formula": "RbLaS2", "space_group": "R-3m", "lattice_lengths_A": [4.295, 4.295, 22.82], "face": "(10-14)", "cells_in_the_ending": 1, "outer_planes_before_relaxing": "RbLaS, S at 0.4 Å", "hse06_gap_eV": 3.43, "spin_orbit_coupling_included": true, "bare_ionisation_energy_eV": 5.3, "bare_electron_affinity_eV": 1.87}, "film": {"formula": "Mo", "space_group": "Im-3m", "lattice_lengths_A": [3.149, 3.149, 3.149], "face": "(100)", "cells_in_the_ending": 1, "outer_planes_before_relaxing": "Mo, Mo at 1.6 Å", "bare_work_function_eV": 4.06}, "fit": "4 cells of Mo(100) on 1 of RbLaS₂(10-14), with [01-1] along [1-210], in 39.0 Å² and 56 atoms; the film is strained by +2.0% and −3.5% in the plane and +0.8% along its normal", "values": {"electron_barrier_eV": 0.41, "hole_barrier_eV": 3.02, "work_of_separation_J_per_m2": 1.5, "shortest_distance_across_A": 2.54, "interface_dipole_eV": 1.78}, "standard_errors": {}, "definitions": {"electron_barrier_eV": "The substrate's conduction edge less the Fermi level.", "hole_barrier_eV": "The Fermi level less the substrate's valence edge.", "work_of_separation_J_per_m2": "The energy to part the interface into two relaxed slabs, with the film still strained.", "shortest_distance_across_A": "The shortest distance between an atom of the substrate and one of the film.", "interface_dipole_eV": "How far joining raises the film's levels against the substrate's, from where a common vacuum level puts them."}, "search": ["the learned potential PET-MAD, with D3's dispersion, relaxed 32 placings, and has a work of separation of 1.41 J/m² for this one", "RbLaS₂ ends, before relaxing and in one cell of its face, in RbLaS, S at 0.4 Å"], "other_endings": [], "bonding": "shortest distance across 2.54 Å (Mo–S, the film's atom first); contacts within 1.17 times their covalent radii and 0.7 Å of both atoms' shortest: Mo–S 10.3 per nm² at 2.54–2.74 Å, Mo–La 5.1 per nm² at 2.94–2.95 Å, Mo–Rb 5.1 per nm² at 3.24 Å", "structure": {"cell_A": [[4.295, 0.0, 0.0], [0.0, 9.081, 0.0], [0.0, 0.0, 43.2]], "symbols": "S Rb La S S Rb La S S Rb La S S Rb La S S Rb La S S Rb La S Mo Mo Mo Mo Mo Mo Mo Mo Mo Mo Mo Mo Mo Mo Mo Mo Mo Mo Mo Mo Mo Mo Mo Mo Mo Mo Mo Mo Mo Mo Mo Mo", "substrate_atoms": 24, "positions_from_the_learned_potential_A": [[0.0, 1.54, 7.14], [2.15, 7.98, 7.16], [2.15, 3.35, 7.44], [0.0, 5.35, 7.49], [2.15, 3.54, 10.23], [0.0, 0.94, 10.39], [4.29, 5.53, 10.36], [2.14, 7.47, 10.56], [0.0, 5.57, 13.28], [2.15, 2.99, 13.49], [2.15, 7.53, 13.49], [4.3, 0.4, 13.69], [2.15, 7.6, 16.4], [4.3, 5.02, 16.6], [4.3, 0.48, 16.6], [2.15, 2.43, 16.81], [0.0, 0.56, 19.49], [2.15, 7.02, 19.67], [2.15, 2.5, 19.69], [0.0, 4.43, 19.91], [2.18, 2.4, 22.95], [0.01, 8.99, 22.51], [0.03, 4.51, 22.83], [2.16, 6.59, 23.08], [1.1, 5.62, 36.06], [3.24, 5.62, 34.68], [1.09, 5.62, 33.01], [3.24, 5.62, 31.47], [1.09, 5.62, 29.85], [3.24, 5.62, 28.34], [1.08, 5.61, 26.7], [3.1, 5.64, 25.27], [1.1, 1.08, 36.06], [3.24, 1.08, 34.68], [1.09, 1.08, 33.01], [3.24, 1.08, 31.47], [1.09, 1.07, 29.83], [3.23, 1.07, 28.29], [1.08, 1.06, 26.62], [3.05, 1.2, 25.15], [3.24, 7.89, 36.06], [1.09, 7.89, 34.68], [3.24, 7.89, 33.01], [1.09, 7.89, 31.47], [3.24, 7.89, 29.84], [1.1, 7.89, 28.3], [3.25, 7.9, 26.64], [1.28, 7.77, 25.18], [3.24, 3.35, 36.06], [1.09, 3.35, 34.68], [3.24, 3.35, 33.01], [1.09, 3.35, 31.47], [3.24, 3.34, 29.85], [1.09, 3.33, 28.33], [3.26, 3.34, 26.69], [1.25, 3.3, 25.23]], "relaxed_positions_A": [[0.0, 1.54, 7.14], [2.15, 7.98, 7.16], [2.15, 3.35, 7.44], [0.0, 5.35, 7.49], [2.15, 3.54, 10.23], [0.0, 0.94, 10.39], [4.29, 5.53, 10.36], [2.14, 7.47, 10.56], [0.0, 5.57, 13.28], [2.15, 2.99, 13.49], [2.15, 7.53, 13.49], [4.3, 0.4, 13.69], [2.15, 7.6, 16.4], [4.3, 5.02, 16.6], [4.3, 0.48, 16.6], [2.15, 2.43, 16.81], [-0.0, 0.56, 19.47], [2.16, 7.01, 19.7], [2.15, 2.51, 19.74], [0.01, 4.43, 19.9], [2.16, 2.42, 22.89], [0.03, 9.01, 22.5], [0.04, 4.55, 22.83], [2.17, 6.6, 23.07], [1.09, 5.61, 36.05], [3.24, 5.61, 34.67], [1.09, 5.61, 33.01], [3.24, 5.61, 31.46], [1.09, 5.61, 29.85], [3.24, 5.6, 28.34], [1.07, 5.62, 26.7], [3.06, 5.63, 25.24], [1.09, 1.07, 36.05], [3.24, 1.07, 34.67], [1.09, 1.07, 33.01], [3.24, 1.07, 31.46], [1.09, 1.07, 29.83], [3.24, 1.06, 28.31], [1.07, 1.05, 26.65], [3.05, 1.22, 25.19], [3.24, 7.88, 36.05], [1.09, 7.88, 34.67], [3.24, 7.88, 33.01], [1.09, 7.88, 31.46], [3.23, 7.88, 29.84], [1.09, 7.89, 28.32], [3.26, 7.89, 26.66], [1.27, 7.76, 25.22], [3.24, 3.34, 36.05], [1.09, 3.34, 34.67], [3.24, 3.34, 33.01], [1.09, 3.34, 31.46], [3.23, 3.33, 29.84], [1.09, 3.33, 28.32], [3.25, 3.32, 26.69], [1.27, 3.25, 25.19]], "largest_force_eV_per_A": 0.063}, "run_times": ["structure search with the learned potential PET-MAD and D3 (56 atoms): 89 s on 16 vCPUs (AMD EPYC).", "r²SCAN+rVV10 potentials and edges of a bulk crystal in our DFT code (4 atoms): 6 s on 16 vCPUs (AMD EPYC).", "HSE06 band edges of a bulk crystal in our DFT code (4 atoms): 11 s on 16 vCPUs (AMD EPYC).", "r²SCAN+rVV10 relaxation of a slab in our DFT code, 3 runs (24 to 56 atoms): 28 to 85 s each on 16 vCPUs (AMD EPYC, Intel Xeon).", "r²SCAN+rVV10 single point of a slab in our DFT code, 3 runs (24 to 56 atoms): 20 to 97 s each on 16 vCPUs (AMD EPYC)."]}